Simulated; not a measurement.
{"subject": "Diffusion of P along the coincidence interface of Ru(0001) with Si-terminated 3C-SiC(111)", "series": ["Solutes and the host's own atoms diffusing along the coincidence interface of Ru(0001) with Si-terminated 3C-SiC(111), in which the moving element changes", "Diffusion of P along interfaces of Ru (hcp), in which the liner or cap changes"], "method": "Plane-wave PAW r²SCAN, at a cutoff of 450 eV, with no spin–orbit coupling, zero-point energy, tunnelling or entropy. The periodic cell has 156 sites and one defect, 9.4 Å from its images. Its size is fixed, as are the atoms at its second interface, 14.8 Å away through the Ru and 10.3 Å on the other side. The perfect crystal's cell has 96 sites, and meshes that are about as dense. A learned potential proposed the defect's forms and the hops between them, some of several atoms at once, from 4.5 Å into the Ru, where heights are negative, to 1.0 Å beyond the interface. The guest wasn't tried on the sites of the SiC or inside that, where it may lie lower. An optimiser of ours then relaxed on r²SCAN's forces the forms that might be lowest, and the forms and saddles of the lowest routes, aiming at 0.03 eV/Å, on 6 k-points and with a Gaussian smearing of 0.25 eV. Those runs had no spin. It passed by those of the host's hops that the potential, corrected by the case's DFT results, put about 0.3 eV or more under their route's top. Hops in which atoms pass from site to site in a ring round the cell were left out. Each relaxed hop was traced from end to end, in steps that move no atom by more than about 1 Å, so a short one may have no points but its ends and its top. No frequencies were calculated. Each energy is a single point on 31 k-points, with a search for lower electronic states, extrapolated from a smearing of 0.15 eV. There the program solves a few k-points and interpolates to the rest, and the search's trials take a coarser mesh. The other methods are such single points on r²SCAN's deciding structures, on 31 k-points, scaled to their own volume of Ru: PBEsol (390 eV, lengths × 0.9954) and RPBE (390 eV, lengths × 1.0116). Lengths, charges and moments are r²SCAN's. A route is a chain of hops that carries P on without end, at least partly along the named direction, and its migration barrier is its highest point over that defect's lowest form. A guest and its vacancy or extra atom travel together, within about half the cell's width, so routes on which they part are left out. Each activation energy counts from the lowest state in its own cell, so where the interface binds the mover it can have a higher one than the crystal and still carry more. An activation energy adds the cost of forming that defect from the lowest state of P in the same cell, with the host's atoms taken from or given to the perfect crystal.", "known_errors": "In random cases without a gap, a second search, twice as hard and on another potential, changed the easiest direction's value by 0.03 eV on average (2% of the mean value), and by over 0.1 eV in 4 of 32, and the other direction's by 0.02 eV on average (1% of the mean value), and by over 0.1 eV in 3 of 32. In tests, mostly of metals' grain boundaries, a new search in a cell of about twice the area changed the easiest direction's value by 0.15 eV on average (8% of the mean value), and by over 0.1 eV in 7 of 12, and the other direction's by 0.13 eV on average (6% of the mean value), and by over 0.1 eV in 3 of 11. One ordered boundary or interface at 0 K isn't a real one, which is more disordered and has many routes.", "lab_check": "This sort missed its lab check, of activation energies along wires' interfaces. Differences between liners or caps were off by 0.39 eV, or 128% of their measured size. Real liners and caps are often amorphous, and ours are crystals.", "clean_interface": {"method": "r²SCAN", "surface_cells_of_wire_and_partner": [4, 3], "angle_between_their_shortest_lattice_vectors_deg": 30.0, "wire_strain_percent": 0, "partner_principal_strains_percent": [1.4, 1.4], "wire_thickness_A": 14.8, "partner_thickness_A": 10.3, "wire_atoms_in_a_full_layer": 12, "wire_atoms_added_at_the_interface": 0, "wires_outer_layers": [{"atoms": 12, "spacing_from_the_partners_first_layer_A": 2.27}], "pairs_across_the_interface": {"Ru-C": {"shortest_A": 2.71}, "Ru-Si": {"shortest_A": 2.44, "within_3.08_A": {"pairs_per_nm2": 23.7, "mean_A": 2.65}}}, "work_of_separation_J_m2": 4.11, "work_of_parting_one_layer_within_the_wire_J_m2": 5.15, "found_by": "learned potentials' searches over translations and the number of the wire's atoms, with the lowest forms relaxed in r²SCAN. The orientation and termination were chosen, and the interface was kept sharp."}, "in_the_perfect_crystal": [{"defect": "P on a site", "searched": {"PET-MAD": {"starts": 5, "forms": 1}, "r²SCAN": {"forms": 1}}, "forms": [{"form": "A", "P": {"neighbours_A": {"Ru": [2.63, 2.63, 2.63, 2.63, 2.63, 2.64, 2.71, 2.72, 2.72, 2.72, 2.73, 2.73]}, "next_atom_beyond_those_A": 3.78, "Voronoi_volume_A3": 13.5, "from_the_nearest_Ru_site_A": 0.01, "Bader_charge_e": -0.37}, "over_the_lowest_form_eV": {"r²SCAN": 0.0}}], "lowest_form_over_the_lowest_state_of_P_here_eV": {"r²SCAN": 0.0, "PBEsol": 0.0, "RPBE": 0.0}}, {"defect": "P in place of Ru, with one Ru vacancy", "searched": {"PET-MAD": {"starts": 40, "forms": 12, "paths": 40}, "r²SCAN": {"forms": 3, "paths": 2, "further_tops_looked_at": 1}}, "forms": [{"form": "A", "P": {"neighbours_A": {"Ru": [2.57, 2.57, 2.58, 2.58, 2.66, 2.69, 2.69, 2.72, 2.72, 2.81, 2.81]}, "next_atom_beyond_those_A": 3.72, "Voronoi_volume_A3": 14.6, "from_the_nearest_Ru_site_A": 0.11, "Bader_charge_e": -0.38}, "emptiest_Ru_site_before_it_was_emptied": {"neighbours_A": {"Ru": [2.64, 2.64, 2.64, 2.64, 2.64, 2.64, 2.7, 2.7, 2.7, 2.7, 2.7, 2.7]}, "next_atom_beyond_those_A": 3.78, "Voronoi_volume_A3": 13.5}, "nearest_atom_to_that_site_now_A": 2.54, "P_to_that_A": 2.54, "over_the_lowest_form_eV": {"r²SCAN": 0.0}}, {"form": "B", "P": {"neighbours_A": {"Ru": [2.31, 2.32, 2.32, 2.32]}, "next_atom_beyond_those_A": 3.02, "Voronoi_volume_A3": 16.4, "from_the_nearest_Ru_site_A": 1.31, "Bader_charge_e": -0.11}, "emptiest_Ru_site_before_it_was_emptied": {"neighbours_A": {"Ru": [2.64, 2.64, 2.64, 2.64, 2.64, 2.64, 2.7, 2.7, 2.7, 2.7, 2.7, 2.7]}, "next_atom_beyond_those_A": 3.78, "Voronoi_volume_A3": 13.5}, "nearest_atom_to_that_site_now_A": 1.33, "P_to_that_A": 1.33, "over_the_lowest_form_eV": {"r²SCAN": 0.08}}, {"form": "C", "P": {"neighbours_A": {"Ru": [2.57, 2.58, 2.59, 2.59, 2.59, 2.6, 2.69, 2.7, 2.75, 2.85, 2.86]}, "next_atom_beyond_those_A": 3.66, "Voronoi_volume_A3": 14.4, "from_the_nearest_Ru_site_A": 0.16, "Bader_charge_e": -0.39}, "emptiest_Ru_site_before_it_was_emptied": {"neighbours_A": {"Ru": [2.64, 2.64, 2.64, 2.64, 2.64, 2.64, 2.7, 2.7, 2.7, 2.7, 2.7, 2.7]}, "next_atom_beyond_those_A": 3.78, "Voronoi_volume_A3": 13.5}, "nearest_atom_to_that_site_now_A": 2.61, "P_to_that_A": 2.71, "over_the_lowest_form_eV": {"r²SCAN": 0.09}}], "lowest_form_over_the_lowest_state_of_P_here_eV": {"r²SCAN": 2.3, "PBEsol": 2.54, "RPBE": 2.17}, "main_hops": [{"hop": 1, "between_forms": ["A", "B"], "atoms_that_move_A": [["P", 1.21]], "P_at_the_top": {"neighbours_A": {"Ru": [2.35, 2.35, 2.35, 2.35]}, "next_atom_beyond_those_A": 2.86, "Voronoi_volume_A3": 16.2, "Bader_charge_e": -0.17}, "top_over_its_two_ends_eV": {"r²SCAN": [0.1, 0.02]}, "top_over_the_lowest_form_eV": {"r²SCAN": 0.1}}, {"hop": 2, "between_forms": ["A", "C"], "atoms_that_move_A": [["Ru", 2.57]], "Ru_at_the_top": {"neighbours_A": {"P": [2.25], "Ru": [2.42, 2.54, 2.72, 2.74, 2.82]}, "next_atom_beyond_those_A": 2.93, "Voronoi_volume_A3": 17.3, "Bader_charge_e": 0.05}, "top_over_its_two_ends_eV": {"r²SCAN": [1.32, 1.23]}, "top_over_the_lowest_form_eV": {"r²SCAN": 1.32}}], "lowest_route_in_any_direction": {"hops_in_a_repeat": 8, "repeat_A": 4.26, "highest_hop": 2, "migration_barrier_eV": {"r²SCAN": 1.32, "PBEsol": 1.42, "RPBE": 1.18}}}, {"defect": "P as an interstitial, or on a site beside an interstitial Ru atom", "searched": {"PET-MAD": {"starts": 87, "forms": 15, "paths": 246}, "r²SCAN": {"forms": 2, "paths": 1, "further_tops_looked_at": 11}}, "forms": [{"form": "A", "P": {"neighbours_A": {"Ru": [2.13, 2.13, 2.13, 2.13, 2.13, 2.13]}, "next_atom_beyond_those_A": 3.34, "Voronoi_volume_A3": 9.7, "from_the_nearest_Ru_site_A": 1.89, "Bader_charge_e": 0.13}, "over_the_lowest_form_eV": {"r²SCAN": 0.0}}], "lowest_form_over_the_lowest_state_of_P_here_eV": {"r²SCAN": 3.06, "PBEsol": 3.37, "RPBE": 2.77}, "main_hops": [{"hop": 1, "between_forms": ["A", "A"], "atoms_that_move_A": [["P", 2.71]], "P_at_the_top": {"neighbours_A": {"Ru": [2.04, 2.07, 2.07, 2.17]}, "next_atom_beyond_those_A": 2.85, "Voronoi_volume_A3": 11.5, "Bader_charge_e": 0.52}}], "lowest_route_in_any_direction": {"hops_in_a_repeat": 1, "repeat_A": 2.7, "highest_hop": 1}}], "at_the_interface": [{"defect": "P on a site", "searched": {"PET-OMAD": {"starts": 20, "forms": 4}, "r²SCAN": {"forms": 2}}, "forms": [{"form": "A", "P": {"height_A": -1.42, "neighbours_A": {"Ru": [2.47, 2.47, 2.47, 2.48, 2.49, 2.49]}, "next_atom_beyond_those_A": 2.81, "Voronoi_volume_A3": 13.9, "from_the_nearest_Ru_site_A": 0.39, "Bader_charge_e": -0.27}, "over_the_lowest_form_eV": {"r²SCAN": 0.0}}], "lowest_form_over_the_lowest_state_of_P_here_eV": {"r²SCAN": 0.0, "PBEsol": 0.0, "RPBE": 0.0}}, {"defect": "P in place of Ru, with one Ru vacancy", "searched": {"PET-OMAD": {"starts": 88, "forms": 60, "paths": 156}, "r²SCAN": {"forms": 8, "paths": 5, "further_tops_looked_at": 1}}, "forms": [{"form": "A", "P": {"height_A": -1.38, "neighbours_A": {"Ru": [2.35, 2.43, 2.44, 2.45, 2.55, 2.61, 2.68], "Si": [2.78]}, "next_atom_beyond_those_A": 3.08, "Voronoi_volume_A3": 14.6, "from_the_nearest_Ru_site_A": 0.32, "Bader_charge_e": -0.33}, "emptiest_Ru_site_before_it_was_emptied": {"height_A": -1.17, "neighbours_A": {"Si": [2.44], "Ru": [2.56, 2.59, 2.61, 2.67, 2.69, 2.69, 2.72, 2.72, 2.75]}, "next_atom_beyond_those_A": 3.34, "Voronoi_volume_A3": 14.2}, "nearest_atom_to_that_site_now_A": 2.45, "P_to_that_A": 2.85, "over_the_lowest_form_eV": {"r²SCAN": 0.0}}, {"form": "B", "P": {"height_A": -1.39, "neighbours_A": {"Ru": [2.46, 2.47, 2.47, 2.48, 2.5, 2.52, 2.79, 2.81], "Si": [3.12, 3.16, 3.18], "C": [3.14]}, "next_atom_beyond_those_A": 3.59, "Voronoi_volume_A3": 14.7, "from_the_nearest_Ru_site_A": 0.37, "Bader_charge_e": -0.28}, "emptiest_Ru_site_before_it_was_emptied": {"height_A": -1.17, "neighbours_A": {"Si": [2.44], "Ru": [2.56, 2.59, 2.61, 2.67, 2.69, 2.69, 2.72, 2.72, 2.75]}, "next_atom_beyond_those_A": 3.34, "Voronoi_volume_A3": 14.2}, "nearest_atom_to_that_site_now_A": 2.44, "P_to_that_A": 2.81, "over_the_lowest_form_eV": {"r²SCAN": 0.29}}, {"form": "C", "P": {"height_A": -1.33, "neighbours_A": {"Ru": [2.47, 2.5, 2.51, 2.51, 2.55, 2.58, 2.84, 2.85], "Si": [2.75]}, "next_atom_beyond_those_A": 3.4, "Voronoi_volume_A3": 15.2, "from_the_nearest_Ru_site_A": 0.2, "Bader_charge_e": -0.38}, "emptiest_Ru_site_before_it_was_emptied": {"height_A": -1.03, "neighbours_A": {"Ru": [2.67, 2.67, 2.67, 2.69, 2.69, 2.69, 2.75, 2.75, 2.75], "C": [2.71], "Si": [2.86, 2.86, 2.86]}, "next_atom_beyond_those_A": 3.83, "Voronoi_volume_A3": 14.3}, "nearest_atom_to_that_site_now_A": 2.55, "P_to_that_A": 2.64, "over_the_lowest_form_eV": {"r²SCAN": 0.36}}, {"form": "D", "P": {"height_A": -1.42, "neighbours_A": {"Ru": [2.39, 2.42, 2.47, 2.49, 2.53, 2.64, 2.73, 2.98]}, "next_atom_beyond_those_A": 3.17, "Voronoi_volume_A3": 15.0, "from_the_nearest_Ru_site_A": 0.41, "Bader_charge_e": -0.34}, "emptiest_Ru_site_before_it_was_emptied": {"height_A": -1.17, "neighbours_A": {"Si": [2.44], "Ru": [2.56, 2.59, 2.61, 2.67, 2.69, 2.69, 2.72, 2.72, 2.75]}, "next_atom_beyond_those_A": 3.34, "Voronoi_volume_A3": 14.2}, "nearest_atom_to_that_site_now_A": 2.56, "P_to_that_A": 2.75, "over_the_lowest_form_eV": {"r²SCAN": 0.61}}], "lowest_form_over_the_lowest_state_of_P_here_eV": {"r²SCAN": 1.55, "PBEsol": 1.61, "RPBE": 1.49}, "main_hops": [{"hop": 1, "between_forms": ["C", "B"], "atoms_that_move_A": [["P", 2.68]], "P_at_the_top": {"height_A": -1.38, "neighbours_A": {"Ru": [2.25, 2.26, 2.32, 2.52]}, "next_atom_beyond_those_A": 2.95, "Voronoi_volume_A3": 16.8, "Bader_charge_e": -0.15}, "top_over_its_two_ends_eV": {"r²SCAN": [0.26, 0.32]}, "top_over_the_lowest_form_eV": {"r²SCAN": 0.61}}, {"hop": 2, "between_forms": ["one that isn't listed", "C"], "atoms_that_move_A": [["Ru", 2.41]], "Ru_at_the_top": {"height_A": -1.18, "neighbours_A": {"P": [2.26], "Si": [2.39], "Ru": [2.5, 2.63, 2.76, 2.81]}, "next_atom_beyond_those_A": 3.09, "Voronoi_volume_A3": 17.6, "Bader_charge_e": -0.24}, "top_over_the_lowest_form_eV": {"r²SCAN": 1.04}}, {"hop": 3, "between_forms": ["D", "B"], "atoms_that_move_A": [["Ru", 2.48]], "Ru_at_the_top": {"height_A": -0.93, "neighbours_A": {"Si": [2.33], "P": [2.39], "Ru": [2.51, 2.68], "C": [2.79]}, "next_atom_beyond_those_A": 2.97, "Voronoi_volume_A3": 17.7, "Bader_charge_e": -0.29}, "top_over_its_two_ends_eV": {"r²SCAN": [0.46, 0.78]}, "top_over_the_lowest_form_eV": {"r²SCAN": 1.07}}], "lowest_route_along_[2-1-10]": {"hops_in_a_repeat": 10, "repeat_A": {"[2-1-10]": 5.41, "[01-10]": 0.0}, "highest_hop": 3, "migration_barrier_eV": {"r²SCAN": 1.07, "PBEsol": 1.15, "RPBE": 0.97}}, "lowest_route_along_[01-10]": {"hops_in_a_repeat": 10, "repeat_A": {"[2-1-10]": 2.7, "[01-10]": 4.68}, "highest_hop": 3, "migration_barrier_eV": {"r²SCAN": 1.07, "PBEsol": 1.15, "RPBE": 0.97}}}, {"defect": "P as an interstitial, or on a site beside an interstitial Ru atom", "searched": {"PET-OMAD": {"starts": 129, "forms": 38, "paths": 620}, "r²SCAN": {"forms": 8, "paths": 3, "further_tops_looked_at": 39}}, "forms": [{"form": "A", "P": {"height_A": -1.48, "neighbours_A": {"Ru": [2.15, 2.27, 2.27, 2.29, 2.32]}, "next_atom_beyond_those_A": 2.75, "Voronoi_volume_A3": 12.1, "from_the_nearest_Ru_site_A": 0.72, "Bader_charge_e": -0.09}, "Ru_atom_farthest_off_a_site": {"height_A": -0.28, "neighbours_A": {"P": [2.15], "C": [2.16], "Si": [2.28, 2.44, 2.64], "Ru": [2.35, 2.4]}, "next_atom_beyond_those_A": 2.89, "Voronoi_volume_A3": 12.0, "from_the_nearest_Ru_site_A": 1.44}, "P_to_that_A": 2.15, "host_atoms_well_off_their_sites": 1, "over_the_lowest_form_eV": {"r²SCAN": 0.0}}, {"form": "B", "P": {"height_A": -1.93, "neighbours_A": {"Ru": [2.09, 2.15, 2.16, 2.24, 2.3]}, "next_atom_beyond_those_A": 2.64, "Voronoi_volume_A3": 10.9, "from_the_nearest_Ru_site_A": 1.24, "Bader_charge_e": 0.05}, "host_atoms_well_off_their_sites": 1, "over_the_lowest_form_eV": {"r²SCAN": 0.09}}, {"form": "C", "P": {"height_A": -1.75, "neighbours_A": {"Ru": [2.11, 2.17, 2.2, 2.23, 2.33]}, "next_atom_beyond_those_A": 2.75, "Voronoi_volume_A3": 11.4, "from_the_nearest_Ru_site_A": 1.03, "Bader_charge_e": 0.0}, "Ru_atom_farthest_off_a_site": {"height_A": -0.36, "neighbours_A": {"P": [2.11], "Si": [2.21], "C": [2.26], "Ru": [2.34]}, "next_atom_beyond_those_A": 2.62, "Voronoi_volume_A3": 12.8, "from_the_nearest_Ru_site_A": 1.18}, "P_to_that_A": 2.11, "host_atoms_well_off_their_sites": 1, "over_the_lowest_form_eV": {"r²SCAN": 0.68}}], "lowest_form_over_the_lowest_state_of_P_here_eV": {"r²SCAN": 1.64, "PBEsol": 1.65, "RPBE": 1.48}, "main_hops": [{"hop": 1, "between_forms": ["C", "B"], "atoms_that_move_A": [["P", 1.27], ["Ru"]], "P_at_the_top": {"height_A": -1.83, "neighbours_A": {"Ru": [2.14, 2.15, 2.18, 2.21, 2.26, 2.34]}, "next_atom_beyond_those_A": 3.04, "Voronoi_volume_A3": 10.8, "Bader_charge_e": 0.02}, "top_over_its_two_ends_eV": {"r²SCAN": [0.2, 0.79]}, "top_over_the_lowest_form_eV": {"r²SCAN": 0.88}}], "lowest_route_along_[2-1-10]": {"hops_in_a_repeat": 3, "repeat_A": {"[2-1-10]": 2.7, "[01-10]": 4.68}, "highest_hop": 1, "migration_barrier_eV": {"r²SCAN": 0.88, "PBEsol": 0.93, "RPBE": 0.79}}, "lowest_route_along_[01-10]": {"hops_in_a_repeat": 3, "repeat_A": {"[2-1-10]": 2.7, "[01-10]": 4.68}, "highest_hop": 1, "migration_barrier_eV": {"r²SCAN": 0.88, "PBEsol": 0.93, "RPBE": 0.79}}}], "result": {"in the perfect crystal": {"carried_in_r²SCAN_by": "P in place of Ru, with one Ru vacancy", "activation_energy_eV": {"r²SCAN": 3.62, "PBEsol": 3.96, "RPBE": 3.35}}, "along [2-1-10]": {"carried_in_r²SCAN_by": "P as an interstitial, or on a site beside an interstitial Ru atom", "activation_energy_eV": {"r²SCAN": 2.53, "PBEsol": 2.58, "RPBE": 2.27}}, "along [01-10]": {"carried_in_r²SCAN_by": "P as an interstitial, or on a site beside an interstitial Ru atom", "activation_energy_eV": {"r²SCAN": 2.53, "PBEsol": 2.58, "RPBE": 2.27}}, "segregation_energy_eV_negative_if_bound": {"r²SCAN": -1.02, "PBEsol": -0.74, "RPBE": -0.94}, "easiest_top_over_the_lowest_state_in_the_perfect_crystal_eV": {"r²SCAN": 1.51, "PBEsol": 1.84, "RPBE": 1.33}, "easiest_direction_less_the_perfect_crystal_eV": {"r²SCAN": -1.09, "PBEsol": -1.38, "RPBE": -1.08}, "agreement": "The methods agree on the sign. In r²SCAN, PBEsol and RPBE the activation energy is lower along the interface. They span 0.30 eV, or 22% of the largest.", "with_the_segregation_energy_counted": {"about": "That difference plus the segregation energy is the change in the activation energy of the flux of P, while it's dilute and in equilibrium with the perfect crystal. A strongly bound one soon fills its sites, and then gains less.", "easiest_direction_less_the_perfect_crystal_eV": {"r²SCAN": -2.11, "PBEsol": -2.13, "RPBE": -2.02}, "agreement": "The methods agree on the sign. In r²SCAN, PBEsol and RPBE that flux has a lower activation energy along the interface. They span 0.11 eV, or 5% of the largest."}, "log10_rates": {"about": "The common logarithm of (kT/h) exp(−E/kT), per second, with that activation energy as E. The prefactor is assumed, and entropies and correlation are left out, so it may be off by a few powers of ten.", "at_100_C": {"easiest direction": {"r²SCAN": -21.3, "PBEsol": -22.0, "RPBE": -17.8, "spread": 4.2}, "perfect crystal": {"r²SCAN": -36.0, "PBEsol": -40.6, "RPBE": -32.4, "spread": 8.2}}, "at_400_C": {"easiest direction": {"r²SCAN": -5.8, "PBEsol": -6.2, "RPBE": -3.8, "spread": 2.4}, "perfect crystal": {"r²SCAN": -14.0, "PBEsol": -16.5, "RPBE": -11.9, "spread": 4.6}}}}, "structures": {"of": "P as an interstitial, or on a site beside an interstitial Ru atom, at the interface, relaxed in r²SCAN", "cell_A": [[8.1126, 4.6838, 0.0], [-8.1126, 4.6838, 0.0], [0.0, 0.0, 25.0647]], "interface_at_z_A": 12.53, "symbols": "Si Si Si C C C Si Si Si C C C Si Si Si C C C Ru Ru Ru Ru Ru Ru Ru Ru Ru Ru Ru Ru Si Si Si C C C Si Si Si C C C Si Si Si C C C Si Si Si C C C Si Si Si C C C Si Si Si C C C Si Si Si C C C Si Si Si C C C Si Si Si C C C Ru Ru Ru Ru Ru Ru Ru Ru Ru Ru Ru Ru Ru Ru Ru Ru Ru Ru Ru Ru Ru Ru Ru Ru Ru Ru Ru Ru Ru Ru Ru Ru Ru Ru Ru Ru Ru Ru Ru Ru Ru Ru Ru Ru Ru Ru Ru Ru Ru Ru Ru Ru Ru Ru Ru Ru Ru Ru Ru Ru Ru Ru Ru Ru Ru Ru Ru Ru Ru Ru Ru Ru P", "lowest_form_A": [[2.74, 1.61, 21.24], [0.05, 0.05, 21.24], [0.04, 3.16, 21.24], [-1.76, 3.17, 21.89], [0.94, 1.61, 21.71], [3.65, 0.05, 21.92], [0.03, 6.3, 21.24], [-2.66, 4.74, 21.24], [-2.66, 7.84, 21.24], [-4.46, 7.85, 21.89], [-1.76, 6.29, 21.71], [0.94, 4.73, 21.92], [5.44, 6.3, 21.24], [2.75, 4.74, 21.24], [2.75, 7.84, 21.24], [0.94, 7.85, 21.89], [3.65, 6.29, 21.71], [6.35, 4.73, 21.92], [-0.41, 3.94, 23.75], [0.94, 1.61, 23.8], [3.64, 1.61, 23.75], [2.3, 3.95, 23.75], [-3.11, 8.63, 23.75], [-1.76, 6.29, 23.8], [0.94, 6.29, 23.75], [-0.4, 8.64, 23.75], [2.3, 8.63, 23.75], [3.65, 6.29, 23.8], [6.34, 6.29, 23.75], [5.0, 8.64, 23.75], [2.84, 1.58, 13.66], [-2.66, 4.66, 13.67], [0.05, 3.22, 13.66], [-1.72, 3.16, 14.4], [1.02, 1.63, 14.3], [3.69, 0.03, 14.39], [3.68, 0.04, 16.24], [-1.73, 3.16, 16.25], [0.99, 1.62, 16.23], [-0.82, 1.6, 16.84], [1.87, 0.05, 16.85], [1.88, 3.16, 16.86], [1.86, 3.16, 18.74], [-0.83, 1.6, 18.73], [1.86, 0.05, 18.74], [0.04, 0.03, 19.34], [0.05, 3.18, 19.34], [2.78, 1.6, 19.34], [0.14, 6.25, 13.68], [-5.38, 9.36, 13.65], [-2.67, 7.8, 13.76], [-4.44, 7.84, 14.38], [-1.72, 6.25, 14.27], [0.98, 4.71, 14.4], [0.97, 4.72, 16.26], [-4.43, 7.84, 16.24], [-1.73, 6.27, 16.21], [-3.52, 6.28, 16.84], [-0.84, 4.73, 16.86], [-0.83, 7.83, 16.84], [-0.85, 7.84, 18.73], [-3.54, 6.29, 18.73], [-0.85, 4.73, 18.74], [-2.66, 4.71, 19.34], [-2.65, 7.86, 19.34], [0.08, 6.28, 19.34], [5.49, 6.34, 13.72], [0.18, 9.39, 13.91], [2.77, 7.89, 13.66], [1.01, 7.81, 14.41], [3.67, 6.28, 14.25], [6.38, 4.72, 14.38], [6.39, 4.72, 16.25], [0.99, 7.83, 16.27], [3.67, 6.28, 16.19], [1.89, 6.28, 16.86], [4.58, 4.73, 16.83], [4.57, 7.83, 16.84], [4.56, 7.84, 18.73], [1.87, 6.28, 18.74], [4.57, 4.73, 18.73], [2.76, 4.71, 19.34], [2.75, 7.86, 19.34], [5.48, 6.28, 19.34], [0.94, 0.04, 0.76], [-0.43, 2.39, 0.76], [2.3, 2.4, 0.76], [3.64, 0.05, 0.76], [-0.43, 3.95, 2.87], [0.92, 1.62, 2.89], [3.63, 1.62, 2.88], [2.28, 3.96, 2.88], [-0.45, 2.4, 5.02], [0.91, 0.05, 5.01], [3.62, 0.06, 5.02], [2.27, 2.4, 5.01], [0.89, 1.63, 7.12], [-0.46, 3.96, 7.15], [2.25, 3.96, 7.14], [3.61, 1.63, 7.15], [-0.45, 2.41, 9.28], [0.93, 0.09, 9.2], [3.61, 0.07, 9.2], [2.21, 2.38, 9.24], [0.83, 1.6, 11.46], [-0.45, 3.97, 11.34], [2.21, 3.95, 11.34], [3.46, 1.6, 11.32], [-1.77, 4.72, 0.76], [-3.13, 7.08, 0.76], [-0.41, 7.08, 0.76], [0.94, 4.73, 0.76], [-3.13, 8.64, 2.88], [-1.78, 6.3, 2.89], [0.92, 6.3, 2.88], [-0.43, 8.64, 2.89], [-3.15, 7.09, 5.01], [-1.79, 4.73, 5.01], [0.91, 4.74, 5.02], [-0.44, 7.09, 5.01], [-1.81, 6.31, 7.11], [-3.15, 8.65, 7.17], [-0.46, 8.65, 7.17], [0.92, 6.31, 7.12], [-3.16, 7.08, 9.27], [-1.81, 4.78, 9.24], [0.89, 4.74, 9.22], [-0.46, 7.05, 9.22], [-1.82, 6.37, 11.45], [-3.46, 8.47, 11.32], [-1.38, 9.22, 12.26], [0.91, 6.21, 11.38], [3.64, 4.72, 0.76], [2.28, 7.08, 0.76], [5.0, 7.08, 0.76], [6.34, 4.73, 0.76], [2.28, 8.64, 2.87], [3.63, 6.3, 2.89], [6.33, 6.3, 2.88], [4.98, 8.64, 2.88], [2.26, 7.08, 5.01], [3.62, 4.73, 5.02], [6.32, 4.74, 5.02], [4.98, 7.08, 5.01], [3.6, 6.3, 7.13], [2.26, 8.64, 7.12], [4.97, 8.64, 7.14], [6.32, 6.3, 7.18], [2.27, 7.08, 9.25], [3.58, 4.75, 9.27], [6.3, 4.75, 9.4], [4.92, 7.1, 9.24], [3.58, 6.27, 11.39], [2.4, 8.6, 11.36], [5.02, 8.8, 11.33], [6.19, 6.63, 11.34], [0.16, -1.03, 11.05]], "top_of_the_easiest_route_A": [[2.74, 1.61, 21.24], [0.05, 0.05, 21.24], [0.04, 3.16, 21.24], [-1.76, 3.17, 21.89], [0.94, 1.61, 21.71], [3.65, 0.05, 21.92], [0.03, 6.3, 21.24], [-2.66, 4.74, 21.24], [-2.66, 7.84, 21.24], [-4.46, 7.85, 21.89], [-1.76, 6.29, 21.71], [0.94, 4.73, 21.92], [5.44, 6.3, 21.24], [2.75, 4.74, 21.24], [2.75, 7.84, 21.24], [0.94, 7.85, 21.89], [3.65, 6.29, 21.71], [6.35, 4.73, 21.92], [-0.41, 3.94, 23.75], [0.94, 1.61, 23.8], [3.64, 1.61, 23.75], [2.3, 3.95, 23.75], [-3.11, 8.63, 23.75], [-1.76, 6.29, 23.8], [0.94, 6.29, 23.75], [-0.4, 8.64, 23.75], [2.3, 8.63, 23.75], [3.65, 6.29, 23.8], [6.34, 6.29, 23.75], [5.0, 8.64, 23.75], [2.88, 1.55, 13.74], [-2.69, 4.65, 13.66], [0.03, 3.19, 13.72], [-1.78, 3.09, 14.33], [0.96, 1.55, 14.27], [3.66, -0.02, 14.4], [3.66, 0.0, 16.26], [-1.76, 3.12, 16.24], [0.96, 1.58, 16.2], [-0.84, 1.57, 16.84], [1.84, 0.02, 16.85], [1.84, 3.12, 16.85], [1.84, 3.14, 18.73], [-0.85, 1.59, 18.74], [1.84, 0.03, 18.74], [0.03, 0.01, 19.34], [0.04, 3.17, 19.34], [2.77, 1.59, 19.34], [0.1, 6.25, 13.67], [-5.4, 9.3, 13.69], [-2.67, 7.84, 13.66], [-4.44, 7.81, 14.4], [-1.75, 6.23, 14.25], [0.94, 4.69, 14.4], [0.94, 4.69, 16.25], [-4.45, 7.82, 16.26], [-1.76, 6.25, 16.19], [-3.55, 6.25, 16.85], [-0.87, 4.69, 16.83], [-0.86, 7.79, 16.87], [-0.86, 7.81, 18.75], [-3.55, 6.27, 18.73], [-0.87, 4.71, 18.73], [-2.67, 4.7, 19.34], [-2.67, 7.85, 19.35], [0.06, 6.26, 19.35], [5.4, 6.12, 13.92], [0.04, 9.28, 13.8], [2.72, 7.84, 13.69], [0.97, 7.78, 14.44], [3.59, 6.22, 14.33], [6.36, 4.64, 14.47], [6.36, 4.66, 16.31], [0.95, 7.8, 16.28], [3.62, 6.24, 16.24], [1.84, 6.25, 16.89], [4.54, 4.7, 16.87], [4.54, 7.8, 16.85], [4.55, 7.82, 18.74], [1.85, 6.26, 18.75], [4.54, 4.71, 18.75], [2.73, 4.69, 19.35], [2.74, 7.85, 19.34], [5.47, 6.27, 19.34], [0.94, 0.05, 0.75], [-0.42, 2.4, 0.75], [2.3, 2.41, 0.75], [3.65, 0.06, 0.76], [-0.41, 3.98, 2.87], [0.94, 1.63, 2.89], [3.64, 1.63, 2.87], [2.3, 3.98, 2.87], [-0.41, 2.44, 5.0], [0.94, 0.08, 5.01], [3.65, 0.09, 5.02], [2.3, 2.43, 5.0], [0.96, 1.66, 7.12], [-0.41, 4.06, 7.05], [2.3, 4.0, 7.14], [3.65, 1.67, 7.16], [-0.39, 2.57, 9.1], [0.96, 0.08, 9.21], [3.61, 0.13, 9.26], [2.27, 2.44, 9.27], [1.11, 1.81, 12.0], [-0.36, 4.07, 11.33], [2.32, 4.08, 11.34], [3.64, 1.71, 11.34], [-1.76, 4.73, 0.76], [-3.12, 7.09, 0.76], [-0.4, 7.09, 0.75], [0.94, 4.74, 0.76], [-3.11, 8.66, 2.87], [-1.76, 6.32, 2.88], [0.94, 6.32, 2.87], [-0.41, 8.66, 2.88], [-3.12, 7.11, 5.0], [-1.78, 4.78, 5.0], [0.96, 4.78, 5.01], [-0.4, 7.11, 5.0], [-1.77, 6.35, 7.14], [-3.14, 8.69, 7.09], [-0.4, 8.67, 7.12], [0.96, 6.35, 7.14], [-3.11, 7.16, 9.29], [-1.76, 4.8, 9.26], [0.95, 4.79, 9.24], [-0.41, 7.12, 9.23], [-1.77, 6.36, 11.38], [-3.09, 8.7, 11.39], [-0.37, 8.52, 11.58], [0.91, 6.34, 11.33], [3.65, 4.73, 0.76], [2.28, 7.09, 0.76], [5.01, 7.09, 0.75], [6.35, 4.75, 0.76], [2.29, 8.66, 2.87], [3.65, 6.32, 2.88], [6.35, 6.32, 2.88], [5.0, 8.66, 2.87], [2.3, 7.12, 5.01], [3.64, 4.77, 5.0], [6.35, 4.77, 5.01], [5.0, 7.12, 5.0], [3.65, 6.35, 7.15], [2.31, 8.69, 7.11], [4.99, 8.68, 7.16], [6.33, 6.36, 7.11], [2.31, 7.16, 9.28], [3.66, 4.8, 9.28], [6.32, 4.73, 9.16], [5.01, 7.12, 9.31], [3.59, 6.35, 11.38], [2.33, 8.66, 11.38], [4.98, 8.85, 11.31], [6.08, 6.76, 11.87], [-0.52, 1.1, 10.7]]}, "run_times": ["search for forms and paths on the learned potential PET-OMAD, 14 runs (155 to 157 atoms): 2 to 1,643 s each on 8 vCPUs (AMD EPYC, Intel Xeon).", "search for forms and paths on the learned potential PET-OMAD, 2 runs (155 to 157 atoms): 538 to 2,197 s each on 16 vCPUs (AMD EPYC, Intel Xeon).", "force constants on the learned potential PET-OMAD, from which DFT's optimiser starts, 11 runs (155 to 157 atoms): 25 to 163 s each on 8 vCPUs (AMD EPYC, Intel Xeon).", "r²SCAN relaxations of forms, paths and saddles in the DFT code, 18 runs (155 to 157 atoms): 9 to 218 s each on one H100.", "r²SCAN single point, with a search for lower electronic states, in the DFT code, 12 runs (155 to 157 atoms): 44 to 59 s each on one H100.", "PBEsol stresses of the perfect crystal, for its lattice, in the DFT code (2 atoms): 13 s on 16 vCPUs (AMD EPYC).", "PBEsol single point, with a search for lower electronic states, in the DFT code, 6 runs (155 to 157 atoms): 23 to 33 s each on one H100.", "RPBE stresses of the perfect crystal, for its lattice, in the DFT code (2 atoms): 13 s on 16 vCPUs (AMD EPYC).", "RPBE single point, with a search for lower electronic states, in the DFT code, 6 runs (155 to 157 atoms): 23 to 31 s each on one H100.", "r²SCAN single point, with a search for lower electronic states, in the DFT code (156 atoms): 41 s on one H200.", "PBEsol single point, with a search for lower electronic states, in the DFT code (156 atoms): 254 s on 16 vCPUs (AMD EPYC).", "RPBE single point, with a search for lower electronic states, in the DFT code (156 atoms): 266 s on 16 vCPUs (AMD EPYC).", "search for forms and paths on the learned potential PET-MAD, 11 runs (95 to 97 atoms): 3 to 1,724 s each on 8 vCPUs (AMD EPYC, Intel Xeon).", "r²SCAN relaxations of forms, paths and saddles in the DFT code, 12 runs (95 to 97 atoms): 143 to 4,014 s each on 8 vCPUs (AMD EPYC, Intel Xeon).", "r²SCAN single point, with a search for lower electronic states, in the DFT code, 9 runs (95 to 97 atoms): 567 to 1,346 s each on 8 vCPUs (AMD EPYC, Intel Xeon).", "PBEsol single point, with a search for lower electronic states, in the DFT code, 6 runs (95 to 97 atoms): 255 to 772 s each on 8 vCPUs (AMD EPYC, AMD EPYC 9755, Intel Xeon).", "RPBE single point, with a search for lower electronic states, in the DFT code, 6 runs (95 to 97 atoms): 291 to 849 s each on 8 vCPUs (AMD EPYC, AMD EPYC 9755, Intel Xeon, Intel Xeon 6975P-C)."]}